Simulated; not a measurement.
{"series": "Competing phases: perovskite CaTiO₃ with 1 M for Ti in 8 formula units, stress-free", "what_changes": "M", "about": "These values are gathered from the members' own records, and the series may have further members that aren't given here. A pair of members is compared in the methods that have both. The methods disagree on it if two put it in opposite orders, each by more than any stated margin, and it's otherwise too close to tell if one is within that margin. Signs are counted likewise. A percentage is null where the mean size is within the margin. Agreement between methods doesn't show that they're right.", "quantities": [{"quantity": "its energy over the compounds into which it could split, in meV per formula unit", "methods_and_checks": ["DFT in VASP at 0 K, in small ordered cells, from structures that the learned potential PET-MAD proposed. Each functional has its own relaxations, but for HSE06, which is on the r²SCAN+rVV10 structures. For such cells it has no check against measurements. A doped cell is one arrangement in one shape of cell, either of which can decide the sign of a change."], "members": [{"member": "Hf", "r²SCAN+rVV10": 36.2, "PBEsol": 34.7, "LDA": 38.9, "HSE06": 32.4}, {"member": "Sn", "r²SCAN+rVV10": 22.8, "PBEsol": 23.5, "LDA": 24.7, "HSE06": 20.8}, {"member": "Zr", "r²SCAN+rVV10": 43.6, "PBEsol": 38.8, "LDA": 44.4, "HSE06": 37.5}], "agreement": {"margin": 1.5, "all methods": {"on_each_member's_sign": {"agree": 3, "disagree": 0}, "on_each_pair's_order": {"agree": 3, "disagree": 0}}, "PBEsol against r²SCAN+rVV10": {"on_each_member's_sign": {"agree": 3, "disagree": 0}, "on_each_pair's_order": {"agree": 3, "disagree": 0}, "mean_difference": -1.87, "mean_absolute_difference_as_percent_of_the_mean_size": 6.8, "mean_absolute_difference_in_changes_between_members_as_percent_of_their_mean_size": 26.4}, "LDA against r²SCAN+rVV10": {"on_each_member's_sign": {"agree": 3, "disagree": 0}, "on_each_pair's_order": {"agree": 3, "disagree": 0}, "mean_difference": 1.8, "mean_absolute_difference_as_percent_of_the_mean_size": 5.3, "mean_absolute_difference_in_changes_between_members_as_percent_of_their_mean_size": 9.1}, "HSE06 against r²SCAN+rVV10": {"on_each_member's_sign": {"agree": 3, "disagree": 0}, "on_each_pair's_order": {"agree": 3, "disagree": 0}, "mean_difference": -3.97, "mean_absolute_difference_as_percent_of_the_mean_size": 11.6, "mean_absolute_difference_in_changes_between_members_as_percent_of_their_mean_size": 19.7}}}]}